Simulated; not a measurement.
{"reaction": "WBr5 + SiH2Cl2 → W(SiHCl2)Br4 + HBr", "what": "Silylation in the gas: the SiHCl2 of SiH2Cl2 takes the place of Br on W, and that leaves with its H.", "about": "One reaction of two uncharged molecules in the gas. The first is a precursor for atomic layer or chemical vapour deposition, a fragment of one or the product of its earlier exchanges, and the other a co-reactant, etchant, by-product or radical that it may meet. Such reactions run where doses overlap, and are only analogues of those on a surface. The reaction was listed by rule, so the same pair may react faster in another way, and its molecules may never have been made. Each is taken as a monomer, though some, such as BH3 and many of Al's, dimerise. Formulas show which atoms are joined, and no multiple bonds.", "method": {"program": "PySCF 2.15.1, in Gaussian basis sets with density fitting. Elements beyond Kr have scalar-relativistic core potentials, and lighter ones no relativity.", "search": "The learned potential OrbMol-v2 searched each molecule's shapes, conformers and spins. It sought the path from random guesses with the bonds half made, and by drawing the free molecules together, and followed each saddle down on both sides. Isomers of one complex are taken to interconvert freely.", "structures": "The lowest few forms of each molecule and the lowest path's saddles were relaxed in ωB97X-D3(BJ), in def2-TZVP with def2-SVP on C and H. So were that path's intermediates, and the reactants' complex and the deepest one where the potential binds them by over 34 kJ/mol, in one whole spin. That functional also gave the harmonic vibrations (by finite differences), the dipoles, the Mayer bond orders and the Hirshfeld charges, whose free atoms are spherical, spin-restricted Hartree–Fock ones.", "energies": "Single points on those structures in def2-TZVPD, with no counterpoise correction. ωB97M-V is the main method, and each molecule has the spin that is lowest in it. Open shells are unrestricted, and so is a singlet saddle, pair's complex or molecule with a partly filled d shell, where ωB97X-D3(BJ) finds that lower. Those states were tested for stability only in that functional, from which the others start. The d⁰ molecules of Cr, Ru and Os were tested too, unless a doubt says otherwise, but are taken as open shells only where all four functionals prefer that by 8 kJ/mol or more, since exact exchange favours it. Other singlet molecules are restricted and untested. r²SCAN has no exact exchange, and usually puts barriers too low. Spin–orbit coupling is left out, but for the levels of free O, OH and halogen atoms, which are from separate first-order PBE0 runs in our DFT code.", "thermal_terms": "Ideal gases at 1 bar, of rigid rotors with unscaled harmonic vibrations, each in one conformer. The entropy of modes under about 100 cm⁻¹ is damped by Grimme's formula. All the methods share these terms.", "rates": "Transition-state theory from the free reactants over each saddle, with Eckart's tunnelling. That is in series with their meeting, as hard spheres 5 Å across, and with the products' parting, by detailed balance with such a meeting (or for a single product, with its falling apart at kT/h). They're forward rates, in the limit of high pressure, with any complex in a steady state. An error of 10 kJ/mol changes one eightfold at 300 °C. The shared entropies' error can be tenfold too, and isn't in the spread."}, "known_errors": ["Against measurements on small molecules, ωB97M-V missed three of our five marks. Its reaction enthalpies are off by 7 kJ/mol on average (8%) in 27 cases with no transition metal, which passed, and by 20 (24%) in 14 with one, which missed. Its 16 rates of abstraction are off threefold on average, which passed. Its 12 other rates are off twentyfold, and their changes between like cases by 106%, which missed. The worst are its only two of transition metals: Ti(NMe2)4 with NH3 is ten million times too slow, for no known reason, and Fe(CO)4 with H2, which changes spin, 20,000 times too fast. Its 20 activation energies are off by 7 kJ/mol (42%), which missed. In that order CCSD(T), which lacks that Ti case, is off by 6%, 16%, elevenfold, eightfold and 21%. Four more cases have no calculated rate. Nearly all the rates are of silanes and germanes, and none is of Mo, W, Ru, Rh or Ir, nor of an exchange between centres, a silylation, an addition to an oxo or a transfer of O.", "In 47 random cases with a rate, most of them small, a separate search from other random starts gave one over ten times higher in 1 (2%), by 300,000 times, and over ten times lower in 2.", "DFT refines only the potential's lowest saddle for a stage, unless that fails. "], "molecules": {"WBr5": {"spin": "doublet", "reacting_bonds": ["W–Br 2.39 Å, order 1.20"], "charges_e": ["W +0.39"], "dipole_D": 1.19, "symmetry_number": 2}, "SiH2Cl2": {"spin": "singlet", "reacting_bonds": ["H–Si 1.47 Å, order 0.94"], "dipole_D": 1.23, "symmetry_number": 2}, "W(SiHCl2)Br4": {"spin": "doublet", "reacting_bonds": ["W–Si 2.49 Å, order 0.84"], "charges_e": ["W +0.27"], "dipole_D": 1.27, "symmetry_number": 1}, "HBr": {"spin": "singlet", "reacting_bonds": ["H–Br 1.42 Å, order 0.99"], "dipole_D": 0.95, "symmetry_number": 1}}, "reaction_enthalpy_at_298_K_kJ_mol": {"ωB97M-V": 54.7, "PW6B95-D3(BJ)": 56.3, "PBE0-D3(BJ)": 56.4, "r²SCAN-D4": 73.0, "range": "18.3 kJ/mol, 30% of their mean size", "signs": "agree"}, "of_which_zero_point_kJ_mol": -5.2, "reaction_entropy_at_298_K_J_mol_K": -22.3, "ωB97M-V_reaction_free_energy_at_1_bar_kJ_mol": {"100 °C": 63.4, "200 °C": 66.0, "300 °C": 68.6, "400 °C": 71.1}, "paths": [{"whole_spin": "doublet", "tries": 192, "path": "The lowest found. A lower one may exist.", "stages": [{"saddle_between": "the reactants' complex and the products' complex, by descents in DFT", "imaginary_mode_cm-1": "199i", "enthalpy_over_the_free_reactants_at_298_K_kJ_mol": {"ωB97M-V": 108.3, "PW6B95-D3(BJ)": 98.4, "PBE0-D3(BJ)": 90.7, "r²SCAN-D4": 105.8, "range": "17.6 kJ/mol, 17% of their mean size", "signs": "agree"}, "of_which_zero_point_kJ_mol": -5.8, "entropy_at_298_K_J_mol_K": -169.6, "parting": ["W–Br 2.90 Å, order 0.42", "H–Si 2.02 Å, order 0.11"], "forming": ["W–Si 2.67 Å, order 0.79", "H–Br 1.49 Å, order 0.70"], "charge_on_the_first_reactants_atoms_e": 0.02, "spin_on_them": 1.03, "structure_Å": "W 0.00 0.00 0.00; Br -1.87 -0.66 -2.12; Br 1.42 -1.85 -0.66; Br 0.52 1.61 -1.68; Br -1.82 1.03 1.21; Br 1.52 0.58 1.74; Cl -3.15 -2.03 1.59; Si -1.21 -2.17 0.98; H -0.34 -2.27 2.17; H -1.65 -1.23 -0.76; Cl -1.17 -3.91 -0.08"}]}], "rates": {"°C": [100, 200, 300, 400], "log10_rate_constant_cm3_per_molecule_and_s": {"ωB97M-V": [-30.5, -27.3, -25.1, -23.5], "PW6B95-D3(BJ)": [-29.2, -26.2, -24.2, -22.8], "PBE0-D3(BJ)": [-28.1, -25.3, -23.5, -22.2], "r²SCAN-D4": [-30.2, -27.0, -24.9, -23.4], "range": [2.4, 2.0, 1.6, 1.3]}, "ωB97M-V_log10_chance_per_collision": [-20.9, -17.7, -15.6, -14.0], "ωB97M-V_limited_at_300_°C_by": "a saddle", "ωB97M-V_tunnelling_factor_at_the_highest_saddle": [1.0, 1.0, 1.0, 1.0]}, "doubts": ["An open 5d shell has strong spin–orbit coupling, which is left out, and can move these energies by tens of kJ/mol."], "notes_on_the_results": {"doubts": ["In the product an atom bridges the metal and a Si (Si–Cl 2.09 Å, order 0.99), which its formula doesn't show."]}, "run_times": ["search over shapes, conformers and spins, with the learned potential OrbMol-v2, 4 runs (2 to 9 atoms): 13 to 28 s each on 4 vCPUs (AMD EPYC, Intel Xeon).", "ωB97X-D3(BJ) relaxations and vibrations, and single points in four functionals, in PySCF, 2 runs (6 to 9 atoms): 3,004 to 6,955 s each on 16 vCPUs (AMD EPYC).", "ωB97X-D3(BJ) relaxations and vibrations, and single points in four functionals, in PySCF, 2 runs (2 to 5 atoms): 10 to 66 s each on 4 vCPUs (AMD EPYC).", "search for a reaction's path, with the learned potential OrbMol-v2, 2 runs (11 atoms): 213 to 453 s each on 16 vCPUs (AMD EPYC).", "ωB97X-D3(BJ) saddle search and vibrations, and single points in four functionals, in PySCF (11 atoms): 32,345 s on 16 vCPUs (AMD EPYC)."]}